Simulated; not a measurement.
{"formula": "BaSbO(BO3)", "space_group": "Pnma", "property": "phonon spectrum", "method": {"name": "harmonic phonons by finite displacements in r²SCAN", "program": "The DFT code for the forces and phonopy 4.13 for the interpolation, with our own scripts for the force constants and sums", "known_error": "In our tests of r²SCAN on insulators without moments, the highest optical frequency at Γ, without any longitudinal shift, was typically 1.3% from the measured one (91 crystals) and the entropy at 298 K 1.2% (62), with nine in ten within about 6 and 4%, but one soft polar mode was 30% too low."}, "notes": ["The force constants are from frozen waves at 8 distinct wavevectors, on a superlattice that is at least 10 Å across.", "The LO–TO splitting is from Born charges and ε∞ found by perturbation theory with r²SCAN.", "The optical frequencies at Γ are without the shift of the longitudinal modes.", "The sums over the modes are given whether or not the crystal survives to each temperature, and leave out anharmonicity and thermal expansion.", "An instability between the calculated wavevectors could be missed, as could a weak one to a uniform strain.", "The Debye temperature is that of a Debye spectrum with the same mean frequency, and can lie far from the usual one, which rests on the sound waves.", "Wavevectors q are in the reciprocal axes of the conventional cell.", "The values leave out spin–orbit coupling.", "The remaining notes are on the crystal's structure and ground state.", "The gap in r²SCAN is typically 20 to 30% too narrow, by our tests."], "caution": "Some of these results are doubtful; see the notes after them.", "structure": {"cell": {"a": 8.662, "b": 5.076, "c": 9.824}, "sites": [["Ba", "4c", 0.0063, 0.25, 0.1883], ["Sb", "4c", 0.1964, 0.25, 0.5523], ["B", "4c", 0.298, 0.25, 0.9511], ["O", "4c", 0.3036, 0.25, 0.0908], ["O", "4c", 0.4132, 0.25, 0.5802], ["O", "8d", 0.2061, 0.5101, 0.3856]], "relaxed_in": "r²SCAN", "starting_structure": "a guess, made by putting other elements into another crystal's structure, and relaxing or resizing it with learned potentials"}, "values": {"has_imaginary_modes": null, "highest_frequency_cm-1": 1367, "optical_frequencies_at_gamma_cm-1": [7, 34, 38, 41, 61, 62, 65, 67, 71, 77, 79, 84, 84, 87, 93, 95, 98, 99, 108, 113, 125, 127, 131, 136, 144, 159, 176, 177, 184, 197, 199, 200, 203, 220, 220, 231, 236, 260, 270, 272, 283, 283, 285, 302, 302, 307, 318, 328, 346, 387, 388, 390, 391, 592, 593, 593, 594, 622, 626, 637, 644, 678, 680, 681, 683, 709, 715, 722, 737, 933, 934, 935, 937, 1263, 1266, 1270, 1291, 1292, 1293, 1295, 1298], "highest_longitudinal_frequency_at_gamma_cm-1": 1367, "frequencies_at_zone_boundary_cm-1": {"q = (0, 0, 1/2)": [9, 9, 37, 37, 40, 40, 52, 52, 63, 63, 68, 68, 72, 72, 85, 85, 85, 85, 94, 94, 111, 111, 120, 120, 128, 128, 142, 142, 166, 166, 186, 186, 198, 198, 202, 202, 220, 220, 235, 235, 271, 271, 284, 284, 289, 289, 302, 302, 314, 314, 353, 353, 388, 388, 389, 389, 592, 592, 594, 594, 629, 629, 642, 642, 679, 679, 682, 682, 711, 711, 730, 730, 934, 934, 936, 936, 1267, 1267, 1292, 1292, 1294, 1294, 1299, 1299], "q = (1/2, 0, 0)": [23, 23, 33, 33, 44, 44, 46, 46, 64, 64, 73, 73, 77, 77, 80, 80, 84, 84, 93, 93, 104, 104, 121, 121, 128, 128, 147, 147, 167, 167, 182, 182, 192, 192, 207, 207, 226, 226, 236, 236, 264, 264, 282, 282, 284, 284, 302, 302, 313, 313, 339, 339, 387, 387, 390, 390, 592, 592, 594, 594, 624, 624, 640, 640, 694, 694, 697, 697, 711, 711, 739, 739, 934, 934, 936, 936, 1264, 1264, 1284, 1284, 1292, 1292, 1294, 1294], "q = (1/2, 0, 1/2)": [26, 26, 26, 26, 45, 45, 51, 51, 56, 56, 69, 69, 83, 83, 86, 86, 89, 89, 93, 93, 109, 109, 112, 112, 133, 133, 136, 136, 168, 168, 177, 177, 192, 192, 207, 207, 228, 228, 230, 230, 271, 271, 284, 284, 289, 289, 302, 302, 319, 319, 338, 338, 388, 388, 389, 389, 592, 592, 594, 594, 632, 632, 632, 632, 694, 694, 697, 697, 720, 720, 721, 721, 934, 934, 935, 935, 1274, 1274, 1281, 1281, 1293, 1293, 1293, 1293], "q = (0, 1/2, 1/2)": [65, 65, 68, 68, 75, 75, 89, 89, 91, 91, 96, 96, 107, 107, 109, 109, 112, 112, 127, 127, 128, 128, 132, 132, 145, 145, 151, 151, 199, 199, 204, 204, 207, 207, 214, 214, 220, 220, 222, 222, 262, 262, 265, 265, 306, 306, 307, 307, 336, 336, 349, 349, 424, 424, 428, 428, 624, 624, 627, 627, 632, 632, 641, 641, 675, 675, 676, 676, 712, 712, 716, 716, 915, 915, 916, 916, 1254, 1254, 1259, 1259, 1337, 1337, 1356, 1356], "q = (1/2, 1/2, 0)": [68, 68, 68, 68, 84, 84, 84, 84, 90, 90, 90, 90, 108, 108, 108, 108, 120, 120, 120, 120, 130, 130, 130, 130, 148, 148, 148, 148, 202, 202, 202, 202, 212, 212, 212, 212, 218, 218, 218, 218, 265, 265, 265, 265, 302, 302, 302, 302, 346, 346, 346, 346, 425, 425, 425, 425, 626, 626, 626, 626, 633, 633, 633, 633, 688, 688, 688, 688, 709, 709, 709, 709, 915, 915, 915, 915, 1257, 1257, 1257, 1257, 1344, 1344, 1344, 1344], "q = (0, 1/2, 0)": [69, 69, 72, 72, 73, 73, 85, 85, 88, 88, 96, 96, 106, 106, 111, 111, 117, 117, 126, 126, 126, 126, 131, 131, 146, 146, 152, 152, 198, 198, 203, 203, 213, 213, 214, 214, 216, 216, 222, 222, 262, 262, 264, 264, 301, 301, 313, 313, 334, 334, 351, 351, 424, 424, 427, 427, 626, 626, 627, 627, 632, 632, 640, 640, 675, 675, 676, 676, 712, 712, 717, 717, 915, 915, 916, 916, 1254, 1254, 1260, 1260, 1334, 1334, 1357, 1357], "q = (1/2, 1/2, 1/2)": [70, 70, 70, 70, 82, 82, 82, 82, 90, 90, 90, 90, 109, 109, 109, 109, 120, 120, 120, 120, 130, 130, 130, 130, 148, 148, 148, 148, 203, 203, 203, 203, 210, 210, 210, 210, 219, 219, 219, 219, 265, 265, 265, 265, 303, 303, 303, 303, 344, 344, 344, 344, 425, 425, 425, 425, 625, 625, 625, 625, 634, 634, 634, 634, 688, 688, 688, 688, 709, 709, 709, 709, 915, 915, 915, 915, 1256, 1256, 1256, 1256, 1345, 1345, 1345, 1345]}, "dispersion_cm-1": {"(ζ, 0, 0)": {"ζ = 0": [0, 0, 0, 7, 34, 38, 41, 61, 62, 65, 67, 71, 77, 79, 84, 84, 88, 93, 95, 98, 99, 108, 113, 127, 131, 136, 145, 150, 159, 176, 177, 185, 197, 199, 200, 203, 220, 231, 234, 236, 260, 270, 282, 283, 283, 285, 302, 302, 307, 318, 328, 349, 387, 387, 390, 391, 592, 593, 593, 594, 622, 626, 637, 646, 680, 681, 683, 707, 715, 722, 737, 739, 933, 934, 935, 937, 1263, 1266, 1270, 1291, 1292, 1293, 1295, 1298], "ζ = 1/4*": [13, 19, 23, 31, 35, 39, 40, 55, 60, 64, 73, 73, 74, 78, 80, 85, 89, 90, 94, 95, 95, 112, 112, 126, 129, 132, 145, 149, 162, 172, 180, 185, 194, 195, 205, 206, 222, 230, 235, 237, 261, 268, 282, 283, 283, 285, 302, 302, 309, 317, 332, 346, 387, 387, 390, 391, 592, 592, 594, 594, 622, 625, 637, 644, 686, 687, 688, 704, 712, 719, 738, 739, 933, 934, 935, 937, 1263, 1265, 1274, 1291, 1292, 1293, 1294, 1295], "ζ = 1/2": [23, 23, 33, 33, 44, 44, 46, 46, 64, 64, 73, 73, 77, 77, 80, 80, 84, 84, 93, 93, 104, 104, 121, 121, 128, 128, 147, 147, 167, 167, 182, 182, 192, 192, 207, 207, 226, 226, 236, 236, 264, 264, 282, 282, 284, 284, 302, 302, 313, 313, 339, 339, 387, 387, 390, 390, 592, 592, 594, 594, 624, 624, 640, 640, 694, 694, 697, 697, 711, 711, 739, 739, 934, 934, 936, 936, 1264, 1264, 1284, 1284, 1292, 1292, 1294, 1294]}, "(0, ζ, 0)": {"ζ = 0": [0, 0, 0, 7, 34, 41, 61, 62, 65, 67, 71, 77, 79, 83, 84, 84, 87, 95, 98, 99, 108, 113, 125, 127, 131, 136, 145, 159, 176, 177, 184, 184, 199, 200, 203, 220, 220, 231, 236, 256, 260, 270, 272, 283, 283, 302, 302, 307, 318, 321, 328, 346, 387, 390, 391, 438, 592, 593, 594, 610, 622, 626, 637, 644, 678, 680, 681, 683, 709, 715, 722, 737, 933, 934, 935, 937, 1263, 1266, 1270, 1291, 1292, 1295, 1298, 1367], "ζ = 1/4*": [35, 36, 60, 64, 69, 70, 75, 77, 80, 81, 89, 90, 92, 98, 103, 108, 108, 109, 117, 121, 123, 131, 133, 134, 154, 159, 164, 166, 172, 180, 181, 187, 193, 197, 204, 222, 223, 232, 238, 242, 256, 260, 270, 275, 292, 295, 298, 316, 323, 330, 340, 346, 401, 402, 404, 435, 610, 613, 614, 620, 628, 628, 634, 642, 676, 678, 678, 679, 709, 713, 718, 728, 924, 925, 925, 928, 1259, 1260, 1261, 1272, 1317, 1317, 1327, 1367], "ζ = 1/2": [69, 69, 72, 72, 73, 73, 85, 85, 88, 88, 96, 96, 106, 106, 111, 111, 117, 117, 126, 126, 126, 126, 131, 131, 146, 146, 152, 152, 198, 198, 203, 203, 213, 213, 214, 214, 216, 216, 222, 222, 262, 262, 264, 264, 301, 301, 313, 313, 334, 334, 351, 351, 424, 424, 427, 427, 626, 626, 627, 627, 632, 632, 640, 640, 675, 675, 676, 676, 712, 712, 717, 717, 915, 915, 916, 916, 1254, 1254, 1260, 1260, 1334, 1334, 1357, 1357]}, "(0, 0, ζ)": {"ζ = 0": [0, 0, 0, 7, 34, 38, 41, 61, 62, 65, 67, 71, 77, 79, 84, 84, 87, 93, 95, 98, 99, 108, 117, 125, 127, 131, 144, 145, 159, 176, 184, 191, 197, 199, 200, 203, 220, 220, 234, 236, 260, 272, 283, 283, 285, 301, 302, 302, 307, 318, 346, 361, 387, 387, 390, 391, 592, 593, 593, 594, 622, 637, 640, 644, 678, 680, 681, 683, 709, 715, 722, 737, 933, 934, 935, 937, 1263, 1270, 1291, 1292, 1293, 1295, 1298, 1300], "ζ = 1/4*": [7, 8, 20, 35, 35, 38, 44, 57, 59, 63, 69, 69, 77, 80, 84, 84, 85, 90, 93, 95, 104, 110, 120, 122, 128, 129, 144, 144, 161, 172, 185, 189, 197, 199, 200, 203, 220, 220, 234, 236, 264, 273, 283, 284, 285, 297, 302, 302, 311, 317, 348, 359, 387, 388, 389, 390, 592, 593, 593, 594, 624, 634, 640, 643, 678, 680, 682, 682, 710, 713, 725, 735, 933, 935, 935, 937, 1264, 1269, 1292, 1292, 1293, 1294, 1298, 1300], "ζ = 1/2": [9, 9, 37, 37, 40, 40, 52, 52, 63, 63, 68, 68, 72, 72, 85, 85, 85, 85, 94, 94, 111, 111, 120, 120, 128, 128, 142, 142, 166, 166, 186, 186, 198, 198, 202, 202, 220, 220, 235, 235, 271, 271, 284, 284, 289, 289, 302, 302, 314, 314, 353, 353, 388, 388, 389, 389, 592, 592, 594, 594, 629, 629, 642, 642, 679, 679, 682, 682, 711, 711, 730, 730, 934, 934, 936, 936, 1267, 1267, 1292, 1292, 1294, 1294, 1299, 1299]}}, "density_of_states": {"bin_width_cm-1": 100, "percent_of_modes": [18, 22, 16, 9, 3, 1, 13, 5, 0, 5, 0, 0, 6, 4]}, "mean_frequency_cm-1": 418, "mean_frequency_by_element_cm-1": {"Ba": 97, "Sb": 157, "B": 895, "O": 444}, "debye_temperature_of_the_mean_frequency_K": 801, "widest_gap_cm-1": 317, "branch_groups": [{"branches": 52, "range_cm-1": [0, 361], "kinetic_energy_percent": {"O": 51, "Ba": 23, "Sb": 21}}, {"branches": 4, "range_cm-1": [387, 438], "kinetic_energy_percent": {"O": 85}}, {"branches": 8, "range_cm-1": [592, 646], "kinetic_energy_percent": {"O": 92}}, {"branches": 8, "range_cm-1": [675, 739], "kinetic_energy_percent": {"O": 57, "B": 38}}, {"branches": 4, "range_cm-1": [915, 937], "kinetic_energy_percent": {"O": 100}}, {"branches": 8, "range_cm-1": [1254, 1367], "kinetic_energy_percent": {"B": 74, "O": 26}}], "zero_point_energy_meV_per_atom": 77.7, "vibrational_free_energy_meV_per_atom": {"50 K": 77, "100 K": 74, "200 K": 62, "298 K": 41, "600 K": -55, "1000 K": -235}, "vibrational_entropy_J_per_K_mol_atoms": {"50 K": 2.8, "100 K": 7.8, "200 K": 16.5, "298 K": 23.0, "600 K": 37.1, "1000 K": 48.9}, "isochoric_heat_capacity_J_per_K_mol_atoms": {"50 K": 5.0, "100 K": 9.9, "200 K": 15.0, "298 K": 17.9, "600 K": 22.1, "1000 K": 23.7}, "isochoric_specific_heat_at_298_K_J_per_g_K": 0.376, "mean_on_site_force_constant_N_per_m": {"Ba": 90, "Sb": 328, "B": 629, "O": 273}, "rms_displacement_along_one_axis_at_298_K_Å": null, "rms_displacement_along_one_axis_at_0_K_Å": null, "rms_displacement_by_axis_at_298_K_Å": null}, "ground_state": {"method": "r²SCAN", "program": "dft", "energy_above_hull_meV_per_atom": 0, "magnetic_order": "none"}, "notes_on_the_results": {"notes": ["No mode is imaginary at the wavevectors that were calculated. Between them the interpolation dips to 5i cm⁻¹ in a few modes, which is probably its own error.", "The mode of 7 cm⁻¹ at Γ is within the calculation's noise of zero, and so might be imaginary.", "The zone's boundary is listed only where a wave doubles the cell. The softest mode there has 51% of its kinetic energy on Sb, 30% on Ba and 19% on O, and moves the atoms mostly along b. O moves furthest.", "The displacements are unsettled and may be far off, and the sums at 50 to 200 K are less sure than the rest, since they rest on the longest waves, which the interpolation makes too soft.", "The dispersion's lines are in the reciprocal axes of the conventional cell, and run from Γ up to the wave that doubles the primitive cell. A point with * is interpolated, which is least sure for the lowest branches, and can make a real mode imaginary. At ζ = 0 the longitudinal modes have their shift for that direction. Here the interpolation may well make the lowest modes too soft."]}, "run_times": {"this_property": ["r²SCAN single point (28 atoms, 32 k-points): 32 s on 4 vCPUs (AMD EPYC).", "r²SCAN single point, 110 runs: from 9 s (28 atoms, 32 k-points) to 24 s (56 atoms, 16 k-points) on 16 vCPUs (AMD EPYC), summing to 32 min.", "r²SCAN DFPT permittivity and Born charges with their ground state (28 atoms, 24 k-points, further k-points of its own for the field's response): 21 s on 16 vCPUs (AMD EPYC).", "phonopy, phonon spectrum and thermal properties from given force constants (28 atoms): 14 s on 4 vCPUs (Intel Xeon).", "phonopy, phonon density of states from given force constants (28 atoms): 2 s on 4 vCPUs (Intel Xeon).", "phonopy, phonon dispersion from given force constants (28 atoms): 2 s on 4 vCPUs (Intel Xeon).", "Together these used 8.8 vCPU-hours."]}}